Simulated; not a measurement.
{"interface": "coincidence interface of tetragonal MoSi2(110) with TiN(001)", "series": ["Clean interfaces of tetragonal MoSi2(110) with liners and caps", "Clean interfaces of conductors with TiN(001)"], "method": "Plane-wave PAW r²SCAN in our DFT code, at 0 K, with a smooth cutoff centred on 510 eV. The cell is a superlattice of 204 atoms and 106 Å², with no vacuum. The wire, MoSi2, has its own lattice, and its partner is strained to fit. The atoms and the period were relaxed with 3×2 k-points in the plane and 0.25 eV of Gaussian smearing. The works are from single points with 5×4 k-points and 0.2 eV, extrapolated to no smearing, each with a search for lower electronic states, magnetic ones included. The superlattice's k-points are staggered along z on purpose, for which our DFT code can warn of an asymmetric mesh. A parted cell has 13 Å of vacuum and a dipole correction, and was shaken and relaxed, with the atoms at the superlattice's second interface held. No reconstruction of a bare face was searched for. r²SCAN+rVV10, PBEsol and RPBE are single points on those structures, scaled to their own volumes of MoSi2.", "search": "The learned potentials PET-MAD-XS and PET-MAD proposed forms of a slab, in three independent searches. They made 104 relaxations and 176 short anneals, over translations of one crystal and over the number of MoSi2 formula units at the interface. DFT's low forms then had 4 anneals of 20 ps on another learned potential. The orientation and the partner's termination were chosen, and not searched. The interface was kept sharp, so mixing and reaction weren't tried. The wire's termination was chosen too, and it kept its formula, though a real interface may be richer in one of its elements. r²SCAN relaxed 6 of the forms. The lowest (on the finer mesh, where several were close), or a more symmetric one within 0.03 eV of it, was closed into the superlattice, whose second interface is as cut. That was relaxed again when shaken. Nothing there was over 0.05 eV lower.", "known_errors": "On the same structures of nine interfaces with small repeats and no magnetic metal, two of them with compound wires, VASP's r²SCAN (with rVV10 for one), on other k-points, gave works of separation within 0.05 J/m², and within 1.4%, of our DFT code's. In 12 interfaces with elemental wires that were drawn at random, and in five on SiO2, further anneals of twice the length, from another seed, found no form over 0.05 eV lower. No conductor's thickness was tested. A real liner is often amorphous, off its formula, oxidised or mixed with the wire, and a small cell has no widely spaced misfit dislocations.", "lab_check": "This sort missed its lab check, of works of adhesion. Differences between pairs were off by 1.35 J/m², or 143% of their measured size. Ours was the weakest of the one to three interfaces that we calculated for a pair. Those are at 0 K, and their bare faces can be far more reactive than real ones, while most measurements were made hot.", "doubts": ["The partner is strained by up to 3.8%, which a thick film wouldn't be."], "works": {"about": "The work of adhesion parts the two materials, and leaves a perfect face of MoSi2. It's also the work of separation. The last work parts the wire itself, and leaves its 18 nearest atoms in the cell on the partner, in the nearest minimum.", "work_of_adhesion_J_m2": {"r²SCAN": 1.18, "r²SCAN+rVV10": 1.73, "PBEsol": 1.33, "RPBE": 0.73}, "work_of_parting_within_the_wire_J_m2": {"r²SCAN": 3.23, "r²SCAN+rVV10": 3.78, "PBEsol": 3.61, "RPBE": 2.81}, "weaker_cut_by_the_works_of_separation_and_of_parting": {"between the materials": ["r²SCAN", "r²SCAN+rVV10", "PBEsol", "RPBE"]}}, "r²SCAN": {"surface_cells_of_wire_and_partner": [6, 12], "angle_between_their_shortest_lattice_vectors_deg": 1.7, "wire_strain_percent": 0, "partner_principal_strains_percent": [2.7, -3.8], "wire_thickness_A": 13.7, "partner_thickness_A": 9.2, "wire_atoms_in_a_full_layer": 18, "wire_atoms_added_at_the_interface": 0, "wires_outer_layers": [{"atoms": 18, "spacing_from_the_partners_first_layer_A": 2.57}], "pairs_across_the_interface": {"Mo-N": {"shortest_A": 2.45, "within_2.7_A": {"pairs_per_nm2": 3.8, "mean_A": 2.54}}, "Mo-Ti": {"shortest_A": 2.78, "within_3.77_A": {"pairs_per_nm2": 16.9, "mean_A": 3.21}}, "Si-N": {"shortest_A": 2.71}, "Si-Ti": {"shortest_A": 2.65, "within_3.25_A": {"pairs_per_nm2": 18.8, "mean_A": 2.9}}}, "layers": {"the wire's first layer": {"Mo": {"atoms": 6, "bader_charge_e": 0.14, "range_of_heights_A": 0.19}, "Si": {"atoms": 12, "bader_charge_e": -0.2, "range_of_heights_A": 0.23}}, "the partner's first layer": {"N": {"atoms": 12, "bader_charge_e": -1.71, "range_of_heights_A": 0.3}, "Ti": {"atoms": 12, "bader_charge_e": 1.79, "range_of_heights_A": 0.38}}, "the wire's middle": {"Mo": {"atoms": 12, "bader_charge_e": 0.16}, "Si": {"atoms": 24, "bader_charge_e": -0.08}}, "the partner's middle": {"N": {"atoms": 24, "bader_charge_e": -1.8}, "Ti": {"atoms": 24, "bader_charge_e": 1.85}}}, "work_functions_of_the_bare_faces_eV": {"wire": 4.11, "partner, as strained": 2.8}, "with_more_or_fewer_of_the_wires_atoms": {"about": "These are on the relaxations' mesh, with atoms taken from or given to bulk MoSi2. The search's slabs have only about 8 Å of the wire, with a free face, and could slide and rebuild.", "lowest_slab_found_by_atoms_added_eV": {"-3": 1.96, "0": 0.0, "+3": 3.92}}}, "structure": {"about": "The superlattice's repeat, relaxed in r²SCAN, in Å. The interface is at z = 11.44, with the wire below it, and x is the wire's [-111].", "cell": [[9.035, 0.0, 0.0], [-2.291, 11.755, 0.0], [0.0, 0.0, 22.87]], "atoms": ["Si 1.582 0.162 1.066", "Si 1.605 2.785 1.066", "Si 6.114 10.627 1.076", "Si 3.816 4.074 1.076", "Si 1.587 10.604 1.077", "Si -0.691 4.098 1.077", "Mo 3.839 1.460 1.097", "Mo 8.382 1.487 1.097", "Si 1.570 8.002 1.123", "Si -0.675 6.700 1.123", "Si 6.105 0.143 1.124", "Si 6.116 2.804 1.124", "Mo -0.681 9.339 1.131", "Mo 1.577 5.363 1.131", "Mo 3.829 9.339 1.162", "Mo 6.102 5.363 1.162", "Si 3.819 6.702 1.169", "Si 6.111 8.000 1.169", "Mo 2.716 3.423 3.373", "Mo -1.820 11.279 3.373", "Si 2.730 0.821 3.375", "Si 0.456 2.126 3.375", "Si 7.257 0.831 3.376", "Si 4.965 2.116 3.376", "Si 0.431 9.959 3.377", "Si 0.464 4.742 3.377", "Si 4.953 9.957 3.380", "Mo 2.689 11.280 3.380", "Si 4.977 4.745 3.380", "Mo 7.241 3.422 3.380", "Si 2.714 8.661 3.393", "Si 7.216 6.041 3.393", "Si 7.238 8.668 3.395", "Si 2.692 6.034 3.395", "Mo 0.448 7.351 3.400", "Mo 4.965 7.351 3.411", "Si 6.106 0.159 5.628", "Si 6.115 2.788 5.628", "Si 1.576 10.618 5.635", "Si 1.589 0.165 5.635", "Si 1.598 2.782 5.635", "Si -0.681 4.084 5.635", "Si 6.103 10.626 5.636", "Si 3.827 4.076 5.636", "Mo 3.844 1.476 5.642", "Mo 8.377 1.470 5.642", "Mo 6.102 5.386 5.651", "Mo 3.828 9.316 5.651", "Si 1.563 7.996 5.662", "Si -0.667 6.706 5.662", "Mo 1.582 5.386 5.665", "Mo -0.686 9.316 5.665", "Si 3.846 6.705 5.668", "Si 6.084 7.997 5.668", "Mo 7.245 3.407 7.881", "Mo 2.685 11.295 7.881", "Si 4.966 4.757 7.883", "Si 4.964 9.944 7.883", "Si 7.264 0.837 7.888", "Si 4.957 2.109 7.888", "Mo 4.965 7.351 7.914", "Mo 2.707 3.407 7.924", "Mo -1.811 11.295 7.924", "Si 2.742 0.816 7.926", "Si 0.445 2.131 7.926", "Si 7.224 6.046 7.928", "Si 2.706 8.655 7.928", "Si 0.470 4.743 7.933", "Si 0.426 9.958 7.933", "Mo 0.448 7.351 7.938", "Si 2.689 6.034 7.978", "Si 7.241 8.668 7.978", "Si 6.076 2.840 10.023", "Si 6.146 0.107 10.023", "Mo 6.089 5.371 10.033", "Mo 3.841 9.330 10.033", "Si 3.852 4.076 10.105", "Si 6.078 10.626 10.105", "Si -0.745 4.135 10.122", "Si 1.641 10.566 10.122", "Si 1.642 2.710 10.171", "Si 1.545 0.236 10.171", "Mo 1.568 5.311 10.212", "Mo -0.672 9.391 10.212", "Mo 3.921 1.444 10.219", "Mo 8.300 1.502 10.219", "Si 6.113 7.936 10.221", "Si 3.817 6.766 10.221", "Si -0.663 6.715 10.249", "Si 1.558 7.987 10.249", "Ti 0.614 11.689 12.458", "Ti 0.281 3.012 12.458", "N 4.522 1.421 12.592", "N 7.699 1.525 12.592", "Ti 3.135 2.929 12.631", "Ti 0.052 0.018 12.631", "Ti 6.366 3.066 12.643", "Ti 3.564 11.635 12.643", "Ti 6.517 8.855 12.695", "Ti 3.413 5.847 12.695", "N 1.789 4.504 12.699", "N -0.893 10.198 12.699", "Ti 6.422 5.983 12.728", "Ti 3.508 8.719 12.728", "N 2.074 10.252 12.810", "N 7.856 4.450 12.810", "N 4.792 4.375 12.824", "N 5.138 10.327 12.824", "N 1.593 1.473 12.833", "Ti 0.546 8.799 12.840", "Ti 0.350 5.902 12.840", "N 1.976 7.354 12.852", "N -1.080 7.347 12.852", "N 4.965 7.351 12.893", "Ti 1.593 1.473 14.807", "Ti 4.601 1.476 14.809", "Ti 7.620 1.470 14.809", "N 3.192 2.937 14.827", "N 9.029 0.010 14.827", "N 2.993 0.007 14.831", "N 0.193 2.939 14.831", "N 6.207 2.923 14.832", "N 6.014 0.024 14.832", "N 3.381 5.865 14.850", "N 6.550 8.836 14.850", "N 6.382 5.868 14.850", "N 3.548 8.834 14.850", "Ti 4.810 4.391 14.855", "Ti 5.120 10.311 14.855", "Ti 2.143 10.323 14.865", "Ti 7.788 4.379 14.865", "N 0.531 8.821 14.867", "N 0.364 5.880 14.867", "Ti 4.965 7.351 14.872", "Ti 1.792 4.398 14.891", "Ti -0.896 10.304 14.891", "Ti 1.973 7.354 14.910", "Ti -1.078 7.348 14.910", "Ti 0.530 8.830 16.959", "Ti 0.365 5.872 16.959", "N 1.788 4.405 17.002", "Ti 3.193 2.922 17.002", "N -0.892 10.297 17.002", "Ti 9.028 0.024 17.002", "N 1.593 1.473 17.006", "Ti 6.364 5.887 17.008", "Ti 3.566 8.815 17.008", "Ti 3.012 0.047 17.015", "Ti 0.174 2.900 17.015", "N -1.065 7.358 17.016", "N 1.960 7.344 17.016", "Ti 3.415 5.891 17.018", "Ti 6.515 8.811 17.018", "Ti 6.212 2.917 17.020", "Ti 6.009 0.030 17.020", "N 7.808 4.399 17.023", "N 2.122 10.302 17.023", "N 4.965 7.351 17.025", "N 5.137 10.312 17.044", "N 4.793 4.390 17.044", "N 7.619 1.469 17.047", "N 4.602 1.478 17.047", "N 6.381 5.885 19.012", "N 3.549 8.817 19.012", "N 0.234 2.967 19.016", "N 0.661 11.735 19.016", "N 0.542 8.801 19.038", "N 0.354 5.900 19.038", "N 6.528 8.812 19.049", "N 3.402 5.889 19.049", "Ti 1.741 4.432 19.087", "Ti -0.845 10.270 19.087", "Ti -1.043 7.367 19.089", "Ti 1.939 7.335 19.089", "Ti 7.868 4.490 19.138", "Ti 2.062 10.212 19.138", "Ti 5.098 10.336 19.161", "Ti 4.832 4.366 19.161", "N 6.285 2.974 19.232", "N 3.646 11.728 19.232", "N -2.274 11.716 19.243", "N 3.169 2.986 19.243", "Ti 7.768 1.580 19.298", "Ti 4.453 1.367 19.298", "Ti 4.965 7.351 19.362", "Ti 1.593 1.473 19.489", "Mo -1.858 11.313 21.630", "Mo 2.753 3.388 21.630", "Si 0.433 9.923 21.660", "Si 0.463 4.779 21.660", "Si 2.808 0.728 21.701", "Si 0.378 2.219 21.701", "Si 2.681 6.054 21.713", "Si 7.250 8.648 21.713", "Mo 2.775 11.266 21.716", "Mo 7.155 3.436 21.716", "Si 2.723 8.623 21.724", "Si 7.207 6.079 21.724", "Si 4.942 4.861 21.774", "Si 4.988 9.841 21.774", "Si 7.232 0.849 21.844", "Si 4.989 2.098 21.844", "Mo 0.448 7.351 21.876", "Mo 4.965 7.351 21.970"]}, "run_times": ["search for the interface's forms with the learned potentials PET-MAD-XS and PET-MAD, 3 runs (168 atoms): 689 to 1,627 s each on 16 vCPUs (AMD EPYC, Intel Xeon).", "r²SCAN relaxation of a bulk crystal, in our DFT code, 2 runs (6 to 8 atoms): 11 to 17 s each on 8 vCPUs (AMD EPYC).", "r²SCAN relaxation, in our DFT code, 4 runs (165 to 171 atoms): 137 to 186 s each on 16 vCPUs (AMD EPYC).", "anneals by molecular dynamics, and relaxations with a learned potential, and not DFT (168 atoms): 474 s on one shared H100.", "r²SCAN relaxation, in our DFT code, 6 runs (168 to 204 atoms): 15 to 37 s each on one H200.", "r²SCAN single point, in our DFT code, 5 runs (168 to 204 atoms): 13 to 119 s each on one H200.", "search for the second interface's translation with the learned potential PET-MAD (204 atoms): 68 s on 8 vCPUs (AMD EPYC).", "r²SCAN relaxation, in our DFT code (204 atoms): 10 s on one H100.", "r²SCAN+rVV10 relaxation of a bulk crystal, in our DFT code (6 atoms): 24 s on 8 vCPUs (AMD EPYC).", "r²SCAN+rVV10 single point, in our DFT code, 3 runs (204 atoms): 53 to 119 s each on one H200.", "PBEsol relaxation of a bulk crystal, in our DFT code (6 atoms): 18 s on 8 vCPUs (AMD EPYC).", "PBEsol single point, in our DFT code, 3 runs (204 atoms): 30 to 75 s each on one H200.", "RPBE relaxation of a bulk crystal, in our DFT code (6 atoms): 25 s on 8 vCPUs (AMD EPYC).", "RPBE single point, in our DFT code, 2 runs (204 atoms): 35 to 72 s each on one H100.", "RPBE single point, in our DFT code (204 atoms): 59 s on one H200."]}